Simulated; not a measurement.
{"series": "Reactions of Si(CH3)3(N(CH3)2), by its C–H, at models of a dielectric's sites", "what_changes": "the site", "about": "These values are gathered from the members' own records, and the series may have further members that aren't given here. A pair of members is compared in the methods that have both. The methods disagree on it if two put it in opposite orders, each by more than any stated margin, and it's otherwise too close to tell if one is within that margin. Signs are counted likewise. A percentage is null where the mean size is within the margin. Agreement between methods doesn't show that they're right.", "quantities": [{"quantity": "the reaction's enthalpy at 298 K, in kJ/mol", "methods_and_checks": ["Single points in def2-TZVPD in PySCF, on ωB97X-D3(BJ) structures (or in a few cases ωB97X-V's) that the learned potential OrbMol-v2 proposed, with harmonic thermal terms. Each is one reaction of free molecules in the gas, which was listed by rule, and the pair may react faster in another way. Against measurements on small molecules, ωB97M-V missed three of our five marks. Its reaction enthalpies are off by 7 kJ/mol on average (8%) in 27 cases with no transition metal, which passed, and by 20 (24%) in 14 with one, which missed. Its 16 rates of abstraction are off threefold on average, which passed. Its 12 other rates are off twentyfold, and their changes between like cases by 106%, which missed. The worst are its only two of transition metals: Ti(NMe2)4 with NH3 is ten million times too slow, for no known reason, and Fe(CO)4 with H2, which changes spin, 20,000 times too fast. Its 20 activation energies are off by 7 kJ/mol (42%), which missed. In that order CCSD(T), which lacks that Ti case, is off by 6%, 16%, elevenfold, eightfold and 21%. Four more cases have no calculated rate. Nearly all the rates are of silanes and germanes, and none is of Mo, W, Ru, Rh or Ir, nor of an exchange between centres, a silylation, an addition to an oxo or a transfer of O. The second reactant is a small molecule that stands for one site of a surface, and its other groups only cap the bonds that would go on into the solid. It's free in the gas, so it lacks the solid's stiffness, crowding and neighbouring sites, and a cap that bends round and binds can set a value or a trend. Each molecule is taken as a monomer, though some dimerise, as many of Al's do. No site's model was checked against a measurement on a surface. So a small difference between two sites may be chance."], "members": [{"member": "a non-bridging oxygen, which is an Si–O radical (silica, as Si(O)(OSiH3)3): Si(CH3)3(N(CH3)2) + Si(O)(OSiH3)3 → Si(CH2)(CH3)2(N(CH3)2) + Si(OH)(OSiH3)3", "note": "Its own record has doubts.", "ωB97M-V": -83.9, "PW6B95-D3(BJ)": -80.3, "PBE0-D3(BJ)": -84.0, "r²SCAN-D4": -87.4}, {"member": "a non-bridging oxygen, which is an Si–O radical (silica, as Si(O)(OSiH3)3): Si(CH3)3(N(CH3)2) + Si(O)(OSiH3)3 → Si(CH3)3(N(CH2)(CH3)) + Si(OH)(OSiH3)3", "ωB97M-V": -130.4, "PW6B95-D3(BJ)": -128.7, "PBE0-D3(BJ)": -129.4, "r²SCAN-D4": -130.1}], "agreement": {"margin": 4.0, "all methods": {"on_each_member's_sign": {"agree": 2, "disagree": 0}, "on_each_pair's_order": {"agree": 1, "disagree": 0}}, "PW6B95-D3(BJ) against ωB97M-V": {"on_each_member's_sign": {"agree": 2, "disagree": 0}, "on_each_pair's_order": {"agree": 1, "disagree": 0}, "mean_difference": 2.65, "mean_absolute_difference_as_percent_of_the_mean_size": 2.5, "mean_absolute_difference_in_changes_between_members_as_percent_of_their_mean_size": 4.1}, "PBE0-D3(BJ) against ωB97M-V": {"on_each_member's_sign": {"agree": 2, "disagree": 0}, "on_each_pair's_order": {"agree": 1, "disagree": 0}, "mean_difference": 0.45, "mean_absolute_difference_as_percent_of_the_mean_size": 0.5, "mean_absolute_difference_in_changes_between_members_as_percent_of_their_mean_size": 2.4}, "r²SCAN-D4 against ωB97M-V": {"on_each_member's_sign": {"agree": 2, "disagree": 0}, "on_each_pair's_order": {"agree": 1, "disagree": 0}, "mean_difference": -1.6, "mean_absolute_difference_as_percent_of_the_mean_size": 1.8, "mean_absolute_difference_in_changes_between_members_as_percent_of_their_mean_size": 8.2}}}]}